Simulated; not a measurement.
{"property": "nucleation of a metal on a surface: a small cluster, flat against heaped", "metal": "Sb", "atoms": 3, "substrate": "Pt(111)", "series": ["Sb clusters on Pt(111), by the number of atoms", "Clusters of 3 atoms on Pt(111), by the metal", "Clusters of 3 Sb atoms, by the substrate"], "slab": "The slab was cut from the bulk crystal, and its lowest 32 atoms are held. Its cell has 64 atoms.", "method": "Plane-wave PAW DFT, with a dipole correction, a 3×3 k-mesh and 0.15 eV of Gaussian smearing, from which the energies are extrapolated to none. r²SCAN+rVV10 (cutoff 570 eV) chose the structures. RPBE (420 eV) and PBEsol (420 eV) relaxed those again wherever they give a value, with no wider search. Each of these has its own lattice constant. In the DFT code each final energy had a search for lower electronic states with collinear spins, which doesn't try every magnetic order. There is no spin–orbit, zero-point or thermal term, and no vibrations were calculated. The free atom is in each method's lowest state, which needn't be the real atom's.", "search": "The learned potentials PET-MAD-S v1.6.0 and PET-OMat-S v1.0.0 (with D3) relaxed 200 random, grown and altered starts, and any that split or came within 4.3 Å of its periodic image was dropped. r²SCAN+rVV10 at 450 eV on a 2×2 k-mesh shifted off Γ began to relax 8 of their low structures, and went on with 2, of which 2 had the full settings. A potential also chose some of the relaxations' steps, but every structure here ends on DFT's own forces (at most 0.06 eV/Å, or 0.08 in the other relaxed methods).", "definitions": "A cluster is heaped if an atom sits on top of others, or stands over 1.2 Å above one and clearly further from the slab, so an upright one counts. Any other is called flat, and can be tilted, puckered or even three-dimensional. Either may be a saddle. One under which a bond of the slab has parted counts apart, as reacted. Reactions, alloying and defects weren't searched for. But for their difference, the energies are of the lower of flat and heaped, and a positive binding is a gain.", "known_errors": "This method missed our own marks against measurements. In r²SCAN+rVV10, dimers' binding on metals had a median error of 47% (0.09 eV; always guessing the measured median gives 34%), too strong in 6 of 14, with the right sign in 10 of 11 changes over 0.1 eV. Lone atoms' binding, nearly all on metals, had a median error of 26% (0.53 eV; always guessing the measured median gives 15%), too strong in 21 of 26, with the right sign in 48 of 62 changes over 0.1 eV. Whether the flat cluster of six is the lower gave the observed wetting in 50 of 59 pairs, and wrongly said 'wets' in 9 and 'does not wet' in 0, while guessing that metals alone are wetted gets 50. No nitride, silica or passivated face was among these. A search of twice the effort from another seed, on 25 random pairs of this sort, ended over 0.1 eV lower for 8 of 129 structures and as much higher for 1 (by at most 1.2 eV, or 11% of that one's binding against free atoms). It found 6 forms that the first hadn't, and missed 3. With a denser mesh (and a metal one layer thicker) or a wider sheet, the binding per atom of 12 clusters of four against free atoms moved by at most 0.09 eV (2%). Heaped less flat moved by at most 0.11 eV (10% of its mean size), but for one case whose new search missed the lowest heap, by 2.0 eV.", "doubts": ["Some of these results are doubtful; see the notes after them."], "energies_eV": {"heaped less flat, for the whole cluster (positive if flat is lower)": {"r²SCAN+rVV10": 3.07, "PBEsol": 2.88}, "binding per atom, against lone adatoms": {"r²SCAN+rVV10": -0.33, "PBEsol": -0.29}, "binding of the last atom, against a lone adatom": {"r²SCAN+rVV10": -0.47, "PBEsol": -0.44}, "binding per atom, against free atoms": {"r²SCAN+rVV10": 4.71, "PBEsol": 4.85}}, "agreement_on_the_sign": {"heaped less flat, for the whole cluster (positive if flat is lower)": "all 2 methods agree", "binding per atom, against lone adatoms": "all 2 methods agree"}, "changes_of_form": ["In RPBE the flat cluster fell apart."], "structures_in_r²SCAN+rVV10": {"surface_cell_ang": [[11.1, 0.0], [5.55, 9.62]], "flat": {"shape": "planar", "raised_atoms": 0, "distances_between_neighbours_ang": [3.63, 3.65], "each_atom's_nearest_in_the_slab_ang": ["Pt 2.54, Pt 2.54, Pt 2.65", "Pt 2.53, Pt 2.61, Pt 2.61", "Pt 2.54, Pt 2.54, Pt 2.64"], "heights_over_the_clean_slab's_highest_atom_but_H_ang": [2.05, 2.09, 2.06], "largest_move_of_a_slab_atom_but_H_ang": 0.19, "bader_charge_e": 2.15, "atoms'_Hirshfeld_moments_muB": [0.0, 0.0, 0.0], "moment_of_the_cell_muB": 0.0, "work_function_eV": 4.69, "binding_within_the_cluster_lifted_off_and_frozen_eV": 1.43, "binding_of_that_frozen_cluster_to_the_slab_eV": 12.7, "distance_to_its_periodic_image_ang": 5.1, "atoms_from_its_middle_ang": ["Sb -3.03 0.68 -0.02", "Sb 0.01 -1.35 0.03", "Sb 3.02 0.68 -0.01"], "nearest_slab_atoms_ang": ["Pt 0.00 -2.81 -2.04", "Pt 2.79 2.24 -1.99", "Pt -2.77 2.25 -1.99", "Pt -4.23 -0.36 -2.01", "Pt 4.23 -0.35 -2.00", "Pt 1.42 -0.26 -1.89", "Pt -1.41 -0.27 -1.88"]}, "heaped": {"shape": "planar", "raised_atoms": 1, "distances_between_neighbours_ang": [2.77, 2.77], "each_atom's_nearest_in_the_slab_ang": ["Pt 2.57, Pt 2.57, Pt 2.71", "Pt 2.57, Pt 2.57, Pt 2.72", "Pt 3.84"], "heights_over_the_clean_slab's_highest_atom_but_H_ang": [2.1, 2.09, 4.05], "largest_move_of_a_slab_atom_but_H_ang": 0.21, "bader_charge_e": 1.21, "atoms'_Hirshfeld_moments_muB": [0.0, 0.0, 0.0], "moment_of_the_cell_muB": 0.0, "work_function_eV": 4.95, "binding_within_the_cluster_lifted_off_and_frozen_eV": 4.02, "binding_of_that_frozen_cluster_to_the_slab_eV": 7.04, "distance_to_its_periodic_image_ang": 8.0, "atoms_from_its_middle_ang": ["Sb 0.03 1.96 -0.65", "Sb 0.03 -1.95 -0.66", "Sb -0.06 0.00 1.30"], "nearest_slab_atoms_ang": ["Pt -1.45 -2.44 -2.69", "Pt 1.52 -2.44 -2.69", "Pt -1.45 2.43 -2.69", "Pt 1.51 2.43 -2.69", "Pt 0.03 0.01 -2.54"]}}, "lone_adatom": {"binding_against_the_free_atom_eV": {"r²SCAN+rVV10": 5.04, "RPBE": 4.19, "PBEsol": 5.14}, "in_r²SCAN+rVV10": {"each_atom's_nearest_in_the_slab_ang": ["Pt 2.56, Pt 2.56, Pt 2.56"], "heights_over_the_clean_slab's_highest_atom_but_H_ang": [2.02], "largest_move_of_a_slab_atom_but_H_ang": 0.14, "bader_charge_e": 0.8, "atoms'_Hirshfeld_moments_muB": [0.0], "moment_of_the_cell_muB": 0.0, "work_function_eV": 5.31}}, "free_atom's_unpaired_electrons": {"r²SCAN+rVV10": 3.0, "RPBE": 3.0, "PBEsol": 3.0}, "clean_slab_in_r²SCAN+rVV10": {"work_function_eV": 5.83}, "other_runs": "Those of the lone adatom, the clean slab and the other references are in this pair's record of two atoms, and each smaller cluster's in its own.", "notes_on_the_results": {"doubts": ["With 3 Sb a learned potential gave a lower structure that came too near its periodic image, such as an endless chain, so a larger cell may hold a lower and longer shape.", "The program questioned the state or energy of the lone adatom in r²SCAN+rVV10 (unconfirmed_nonmagnetic_state), the flat cluster of 2 in r²SCAN+rVV10 (unconfirmed_nonmagnetic_state), the flat cluster in r²SCAN+rVV10 (unconfirmed_nonmagnetic_state), the heaped cluster in r²SCAN+rVV10 (unconfirmed_nonmagnetic_state) and the clean slab in r²SCAN+rVV10 (unconfirmed_nonmagnetic_state)."]}, "run_times": ["search for a cluster's structures on the learned potential PET-MAD-S v1.6.0 (67 atoms): 344 s on 8 vCPUs (Intel Xeon).", "search for a cluster's structures on the learned potential PET-OMat-S v1.0.0 (67 atoms): 182 s on 8 vCPUs (AMD EPYC).", "r²SCAN+rVV10 points of a first look at a cluster (first steps chosen on PET-MAD-S v1.6.0, corrected to them), in the DFT code, 3 runs (67 atoms): 19 to 29 s each on one H100.", "r²SCAN+rVV10 points of a first look at a cluster (first steps chosen on PET-OMat-S v1.0.0, corrected to them), in the DFT code, 5 runs (67 atoms): 15 to 25 s each on one H100.", "r²SCAN+rVV10 points that relax a cluster (first steps chosen on PET-OMat-S v1.0.0, corrected to them), in the DFT code (67 atoms): 14 s on one H100.", "r²SCAN+rVV10 points that relax a cluster, with the search for lower states (first steps chosen on PET-OMat-S v1.0.0, corrected to them), in the DFT code (67 atoms): 77 s on one H100.", "r²SCAN+rVV10 points that relax a cluster, with the search for lower states (first steps chosen on PET-MAD-S v1.6.0, corrected to them), in the DFT code (67 atoms): 78 s on one H100.", "RPBE points that relax a cluster, with the search for lower states (first steps chosen on PET-OMat-S v1.0.0, corrected to them), in the DFT code (67 atoms): 28 s on one H100.", "PBEsol points that relax a cluster, with the search for lower states (first steps chosen on PET-OMat-S v1.0.0, corrected to them), in the DFT code (67 atoms): 25 s on one H100.", "r²SCAN+rVV10 single points of a cluster lifted off its slab, with the search for lower states, in the DFT code, 2 runs (3 atoms): 10 to 11 s each on one H100.", "RPBE points that relax a cluster, with the search for lower states (first steps chosen on PET-MAD-S v1.6.0, corrected to them), in the DFT code (67 atoms): 30 s on one H100.", "PBEsol points that relax a cluster, with the search for lower states (first steps chosen on PET-MAD-S v1.6.0, corrected to them), in the DFT code (67 atoms): 34 s on one H100."]}